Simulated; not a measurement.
{"formula": "Cs2TaAt6", "space_group": "I4/mmm", "property": "orbital make-up of the electronic states", "method": {"name": "r²SCAN+rVV10, with Löwdin's projections of the states", "program": "our DFT code", "known_error": "In our tests on 61 crystals, our DFT code and VASP agreed within 0.05 eV on a centre and 1 point on a share nine times in ten, but another choice of orbitals often changes a share by 10 to 60% of itself, and typically moves a centre by 0.1 eV, or by 0.3 for an early metal's d and 0.7 for a metal's p."}, "notes": ["Our DFT code projects the states on free atoms' orbitals, made orthogonal by Löwdin's method, and our own script averages over energy, so counts and shares are approximate.", "A shell's centre is the mean energy of the middle 80% of its filled states, over all its element's atoms, and its marks are the means around their 10% and 90% points. Its count includes its share of the bonds, so a formally empty shell has one too.", "Energies are from the valence-band top, and states are counted down to −17 eV. A shell may have gaps between its marks, so its centre is a mean and needn't be a level. Weight in a distant band can pull a mark far out, and the centre too.", "The shares of the highest filled and the lowest empty state are means over any states that are degenerate with them. Those within 0.3 eV can differ, since a flatter band nearby can outweigh that state.", "The rest of the states lies in shells that aren't named, such as most elements' outer s, or in no orbital, as between the atoms. Most metals' empty p shells aren't projected on, so their neighbours' counts and shares take in part of that weight.", "The empty d shell of Cs isn't projected on, so the other atoms' shares take in part of that weight.", "These states are calculated without spin–orbit coupling, which would split At 6p, Cs 5p and Ta 5d, and could mix or swap the make-up of the band edges.", "The remaining notes are on the crystal's structure and ground state.", "Nearly all the compounds of At from which the hull is built are copies of like elements' compounds, so a missing competing phase is likelier than usual.", "Spin–orbit coupling, left out unless a result names it, is strong in At. In our r²SCAN tests it raised four astatides' formation energies by 0.2 eV per At atom, lowered KAtF₄'s by as much, and narrowed the astatides' gaps by up to 0.9 eV.", "The ground state's band edges weren't searched for again with spin–orbit coupling, so its gap with that may be too wide. The ground state's two gaps alone don't show whether spin–orbit coupling has inverted the bands.", "The magnetic orders were compared without spin–orbit coupling, which is strong on Ta, and can change which is lowest.", "r²SCAN+rVV10 can choose the wrong magnetic order, or give one to a crystal that really has none."], "caution": "The crystal's structure or ground state is in some doubt; see the notes after the results.", "values": {"filled_shells": {"Cs 5p": {"electrons_per_atom": 6.0, "centre_eV": -9.03, "lower_mark_eV": -9.1, "upper_mark_eV": -9.0}, "Ta 5d": {"electrons_per_atom": 3.7, "centre_eV": -3.09, "lower_mark_eV": -6.3, "upper_mark_eV": -0.3}, "At 6p": {"electrons_per_atom": 5.3, "centre_eV": -2.7, "lower_mark_eV": -4.2, "upper_mark_eV": -1.4}}, "shares_within_0.3_eV_of_the_valence_band_top_percent": {"Ta 5d": 65, "At 6p": 32, "the rest": 3}, "shares_within_0.3_eV_of_the_conduction_band_bottom_percent": {"Ta 5d": 75, "At 6p": 20, "the rest": 4}, "shares_of_the_highest_filled_state_percent": {"Ta 5d": 63, "At 6p": 35, "the rest": 1}, "shares_of_the_lowest_empty_state_percent": {"Ta 5d": 81, "At 6p": 12, "the rest": 7}}, "structure": {"cell": {"a": 8.497, "c": 11.3}, "sites": [["Cs", "4d", 0, 0.5, 0.25], ["Ta", "2a", 0, 0, 0], ["At", "4e", 0, 0, 0.2532], ["At", "8h", 0.2425, 0.2425, 0]], "relaxed_in": "r²SCAN+rVV10", "starting_structure": "a guess, made by putting other elements into another crystal's structure, with its cell estimated from like compounds, by learned potentials and a fit to DFT's volumes"}, "ground_state": {"method": "r²SCAN+rVV10", "program": "our DFT code", "energy_above_hull_meV_per_atom": 0, "magnetic_order": "antiferromagnetic", "kind_of_order_is_decided_in_this_method": false}, "notes_on_the_results": {"notes": ["The highest energy at which Cs 5p holds most of the states is −8.97 eV, and the next band begins 3.25 eV above that.", "The remaining notes are on the crystal's structure and ground state.", "The crystal's relaxation began in space group Fm-3m with 9 atoms in the primitive cell, and didn't keep that symmetry.", "The magnetic order is undecided, since the lowest states are too close to rank with confidence.", "Calculated moments can open a gap as narrow as this crystal's in one that is really a metal, as r²SCAN's do in TaSe₂, though a real gap may also be wider."]}, "run_times": {"this_property": ["Our DFT code, r²SCAN+rVV10 single point with density of states (18 atoms, 48 k-points, 245-point k-mesh for the density of states, spin-polarised): 2.0 min on 16 vCPUs (Intel Xeon)."]}}